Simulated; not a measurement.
{"formula": "LaBS3", "space_group": "Pna2_1", "property": "infrared spectrum", "method": {"name": "r²SCAN, from the harmonic vibrations at Γ and the Born charges", "program": "dft", "known_error": "In our tests of r²SCAN on 200 measured infrared and Raman lines of 41 crystals, half of the frequencies were within 1.6% and nine in ten within 7%, soft ones worst, but no intensity was compared with a measurement."}, "notes": ["By symmetry, the optical modes are 15A2, seen in Raman spectra alone; and 14A1 + 14B1 + 14B2, seen in both Raman and infrared spectra.", "Only a few kinds of bond are examined in naming a mode's motion, so it may also stretch others.", "The lines are at their harmonic, transverse frequencies. Stability away from Γ wasn't calculated. Intensities are areas, averaged over directions and for a mole of the formula as it's written. A relative one has the largest as 100, and is null where symmetry forbids the line. Brackets give the direction of the field that is absorbed. Only the main shares of the kinetic energy are given.", "The remaining notes are on the crystal's structure and ground state.", "The gap in r²SCAN is typically 20 to 30% too narrow, by our tests."], "caution": "Some of these results are doubtful; see the notes after them.", "values": {"infrared_active_lines": 42, "strongest_line_cm-1": 808, "its_intensity_km_per_mol": 556, "total_intensity_km_per_mol": 2693, "highest_polar_longitudinal_frequency_cm-1": 886, "lines": [{"frequency_cm-1": 72, "symmetry": "A1 (∥ c)", "relative_intensity": 0, "raman_active": true, "kinetic_energy": "La 90%"}, {"frequency_cm-1": 75, "symmetry": "B2 (∥ b)", "relative_intensity": 0, "raman_active": true, "kinetic_energy": "La 76%, S 22%"}, {"frequency_cm-1": 75, "symmetry": "A2", "relative_intensity": null, "raman_active": true, "kinetic_energy": "La 88%"}, {"frequency_cm-1": 79, "symmetry": "A1 (∥ c)", "relative_intensity": 0, "raman_active": true, "kinetic_energy": "La 88%"}, {"frequency_cm-1": 88, "symmetry": "A2", "relative_intensity": null, "raman_active": true, "kinetic_energy": "La 68%, S 29%"}, {"frequency_cm-1": 93, "symmetry": "B1 (∥ a)", "relative_intensity": 2, "raman_active": true, "kinetic_energy": "La 83%"}, {"frequency_cm-1": 97, "symmetry": "B2 (∥ b)", "relative_intensity": 24, "raman_active": true, "kinetic_energy": "S 56%, La 41%", "motion": "stretches La–S"}, {"frequency_cm-1": 105, "symmetry": "A2", "relative_intensity": null, "raman_active": true, "kinetic_energy": "La 91%"}, {"frequency_cm-1": 115, "symmetry": "B2 (∥ b)", "relative_intensity": 1, "raman_active": true, "kinetic_energy": "La 75%, S 24%"}, {"frequency_cm-1": 116, "symmetry": "A1 (∥ c)", "relative_intensity": 1, "raman_active": true, "kinetic_energy": "S 84%", "motion": "shifts BS₃ groups"}, {"frequency_cm-1": 119, "symmetry": "A2", "relative_intensity": null, "raman_active": true, "kinetic_energy": "S 81%", "motion": "shifts BS₃ groups"}, {"frequency_cm-1": 126, "symmetry": "B1 (∥ a)", "relative_intensity": 26, "raman_active": true, "kinetic_energy": "S 65%, La 29%", "motion": "stretches La–S"}, {"frequency_cm-1": 130, "symmetry": "B2 (∥ b)", "relative_intensity": 10, "raman_active": true, "kinetic_energy": "S 71%, La 24%"}, {"frequency_cm-1": 130, "symmetry": "A1 (∥ c)", "relative_intensity": 0, "raman_active": true, "kinetic_energy": "S 89%", "motion": "shifts BS₃ groups"}, {"frequency_cm-1": 131, "symmetry": "B1 (∥ a)", "relative_intensity": 3, "raman_active": true, "kinetic_energy": "S 56%, La 39%"}, {"frequency_cm-1": 137, "symmetry": "B1 (∥ a)", "relative_intensity": 1, "raman_active": true, "kinetic_energy": "La 58%, S 39%", "motion": "stretches La–S"}, {"frequency_cm-1": 139, "symmetry": "A1 (∥ c)", "relative_intensity": 21, "raman_active": true, "kinetic_energy": "S 64%, La 29%"}, {"frequency_cm-1": 140, "symmetry": "A2", "relative_intensity": null, "raman_active": true, "kinetic_energy": "S 84%", "motion": "turns BS₃ groups"}, {"frequency_cm-1": 147, "symmetry": "B1 (∥ a)", "relative_intensity": 9, "raman_active": true, "kinetic_energy": "S 88%", "motion": "turns BS₃ groups"}, {"frequency_cm-1": 149, "symmetry": "B2 (∥ b)", "relative_intensity": 1, "raman_active": true, "kinetic_energy": "S 87%", "motion": "shifts BS₃ groups"}, {"frequency_cm-1": 151, "symmetry": "A2", "relative_intensity": null, "raman_active": true, "kinetic_energy": "S 81%", "motion": "shifts BS₃ groups"}, {"frequency_cm-1": 162, "symmetry": "A1 (∥ c)", "relative_intensity": 10, "raman_active": true, "kinetic_energy": "S 94%", "motion": "turns BS₃ groups"}, {"frequency_cm-1": 164, "symmetry": "A2", "relative_intensity": null, "raman_active": true, "kinetic_energy": "S 88%", "motion": "shifts BS₃ groups"}, {"frequency_cm-1": 167, "symmetry": "B2 (∥ b)", "relative_intensity": 11, "raman_active": true, "kinetic_energy": "S 84%", "motion": "stretches La–S"}, {"frequency_cm-1": 170, "symmetry": "B1 (∥ a)", "relative_intensity": 0, "raman_active": true, "kinetic_energy": "S 75%", "motion": "shifts BS₃ groups"}, {"frequency_cm-1": 182, "symmetry": "A2", "relative_intensity": null, "raman_active": true, "kinetic_energy": "S 96%", "motion": "turns BS₃ groups"}, {"frequency_cm-1": 186, "symmetry": "A1 (∥ c)", "relative_intensity": 5, "raman_active": true, "kinetic_energy": "S 93%", "motion": "turns BS₃ groups"}, {"frequency_cm-1": 189, "symmetry": "A2", "relative_intensity": null, "raman_active": true, "kinetic_energy": "S 84%", "motion": "stretches La–S"}, {"frequency_cm-1": 190, "symmetry": "B2 (∥ b)", "relative_intensity": 4, "raman_active": true, "kinetic_energy": "S 89%", "motion": "turns BS₃ groups"}, {"frequency_cm-1": 191, "symmetry": "B1 (∥ a)", "relative_intensity": 1, "raman_active": true, "kinetic_energy": "S 94%", "motion": "turns BS₃ groups"}, {"frequency_cm-1": 202, "symmetry": "A1 (∥ c)", "relative_intensity": 14, "raman_active": true, "kinetic_energy": "S 85%", "motion": "turns BS₃ groups"}, {"frequency_cm-1": 213, "symmetry": "B2 (∥ b)", "relative_intensity": 0, "raman_active": true, "kinetic_energy": "S 94%", "motion": "turns BS₃ groups"}, {"frequency_cm-1": 218, "symmetry": "B1 (∥ a)", "relative_intensity": 0, "raman_active": true, "kinetic_energy": "S 92%", "motion": "turns BS₃ groups"}, {"frequency_cm-1": 271, "symmetry": "B2 (∥ b)", "relative_intensity": 17, "raman_active": true, "kinetic_energy": "S 94%", "motion": "bends BS₃ groups"}, {"frequency_cm-1": 271, "symmetry": "A2", "relative_intensity": null, "raman_active": true, "kinetic_energy": "S 95%", "motion": "bends BS₃ groups"}, {"frequency_cm-1": 279, "symmetry": "B1 (∥ a)", "relative_intensity": 0, "raman_active": true, "kinetic_energy": "S 95%", "motion": "bends BS₃ groups"}, {"frequency_cm-1": 280, "symmetry": "A1 (∥ c)", "relative_intensity": 4, "raman_active": true, "kinetic_energy": "S 94%", "motion": "bends BS₃ groups"}, {"frequency_cm-1": 303, "symmetry": "A1 (∥ c)", "relative_intensity": 12, "raman_active": true, "kinetic_energy": "S 95%", "motion": "bends BS₃ groups"}, {"frequency_cm-1": 312, "symmetry": "B2 (∥ b)", "relative_intensity": 1, "raman_active": true, "kinetic_energy": "S 95%", "motion": "bends BS₃ groups"}, {"frequency_cm-1": 313, "symmetry": "B1 (∥ a)", "relative_intensity": 3, "raman_active": true, "kinetic_energy": "S 97%", "motion": "bends BS₃ groups"}, {"frequency_cm-1": 329, "symmetry": "A2", "relative_intensity": null, "raman_active": true, "kinetic_energy": "S 97%", "motion": "bends BS₃ groups"}, {"frequency_cm-1": 431, "symmetry": "B2 (∥ b)", "relative_intensity": 0, "raman_active": true, "kinetic_energy": "B 76%, S 24%", "motion": "bends BS₃ groups"}, {"frequency_cm-1": 433, "symmetry": "B1 (∥ a)", "relative_intensity": 3, "raman_active": true, "kinetic_energy": "B 71%, S 29%", "motion": "bends BS₃ groups"}, {"frequency_cm-1": 434, "symmetry": "A2", "relative_intensity": null, "raman_active": true, "kinetic_energy": "B 63%, S 37%", "motion": "bends BS₃ groups"}, {"frequency_cm-1": 435, "symmetry": "A1 (∥ c)", "relative_intensity": 1, "raman_active": true, "kinetic_energy": "B 63%, S 37%", "motion": "bends BS₃ groups"}, {"frequency_cm-1": 456, "symmetry": "A2", "relative_intensity": null, "raman_active": true, "kinetic_energy": "S 76%, B 24%", "motion": "stretches B–S symmetrically"}, {"frequency_cm-1": 456, "symmetry": "B1 (∥ a)", "relative_intensity": 0, "raman_active": true, "kinetic_energy": "S 84%, B 16%", "motion": "stretches B–S symmetrically"}, {"frequency_cm-1": 459, "symmetry": "B2 (∥ b)", "relative_intensity": 0, "raman_active": true, "kinetic_energy": "S 89%", "motion": "stretches B–S symmetrically"}, {"frequency_cm-1": 460, "symmetry": "A1 (∥ c)", "relative_intensity": 0, "raman_active": true, "kinetic_energy": "S 76%, B 24%", "motion": "stretches B–S symmetrically"}, {"frequency_cm-1": 808, "symmetry": "B2 (∥ b)", "relative_intensity": 100, "raman_active": true, "kinetic_energy": "B 84%, S 16%", "motion": "stretches B–S antisymmetrically"}, {"frequency_cm-1": 811, "symmetry": "A1 (∥ c)", "relative_intensity": 18, "raman_active": true, "kinetic_energy": "B 85%", "motion": "stretches B–S antisymmetrically"}, {"frequency_cm-1": 816, "symmetry": "B1 (∥ a)", "relative_intensity": 36, "raman_active": true, "kinetic_energy": "B 84%, S 16%", "motion": "stretches B–S antisymmetrically"}, {"frequency_cm-1": 821, "symmetry": "A2", "relative_intensity": null, "raman_active": true, "kinetic_energy": "B 84%, S 15%", "motion": "stretches B–S antisymmetrically"}, {"frequency_cm-1": 851, "symmetry": "A1 (∥ c)", "relative_intensity": 89, "raman_active": true, "kinetic_energy": "B 85%, S 15%", "motion": "stretches B–S antisymmetrically"}, {"frequency_cm-1": 866, "symmetry": "A2", "relative_intensity": null, "raman_active": true, "kinetic_energy": "B 84%, S 16%", "motion": "stretches B–S antisymmetrically"}, {"frequency_cm-1": 870, "symmetry": "B1 (∥ a)", "relative_intensity": 50, "raman_active": true, "kinetic_energy": "B 84%, S 16%", "motion": "stretches B–S antisymmetrically"}, {"frequency_cm-1": 874, "symmetry": "B2 (∥ b)", "relative_intensity": 0, "raman_active": true, "kinetic_energy": "B 85%, S 15%", "motion": "stretches B–S antisymmetrically"}]}, "structure": {"cell": {"a": 7.805, "b": 6.04, "c": 9.033}, "sites": [["La", "4a", 0.1138, 0.0738, 0], ["B", "4a", 0.1479, 0.5939, 0.1719], ["S", "4a", 0.0052, 0.5896, 0.0149], ["S", "4a", 0.1719, 0.8347, 0.2917], ["S", "4a", 0.2034, 0.8659, 0.7037]], "relaxed_in": "r²SCAN", "starting_structure": "a guess, made by putting other elements into another crystal's structure, and relaxing or resizing it with learned potentials"}, "ground_state": {"method": "r²SCAN", "program": "dft", "energy_above_hull_meV_per_atom": 0, "magnetic_order": "none"}, "notes_on_the_results": {"notes": ["The second strongest line, at 851 cm⁻¹, is 89% as strong as the strongest, so a small error could make them change places.", "The Born charges, as means over directions and each element's atoms, are 4.21 for La, 1.62 for B and −1.95 for S. A line's dipole needn't follow from the mean Born charges, since their principal values run from −0.14 to 2.57 for B and from −2.74 to −0.91 for S."]}, "run_times": {"this_property": ["r²SCAN DFPT Γ-point phonons, permittivity and Born charges with their ground state (20 atoms, 54 k-points, further k-points of its own for the field's response): 76 s on 16 vCPUs (AMD EPYC)."]}}